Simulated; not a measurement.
{"material": "F-43m CdTe(110) on P6₃/mmc Na₃Sb(0001)", "family": "junctions of semiconductors and insulators", "design": {"substrate": "Na3Sb", "film": "CdTe", "fit": 1}, "method": "One abrupt interface between two stoichiometric slabs in vacuum, at 0 K, with the film strained to the substrate. Indices are on the axes of each space group's standard setting. Each crystal was relaxed beforehand in r²SCAN+rVV10 in VASP. The learned potential PET-MAD ranked its faces and endings, and with D3 chose the arrangement, and but for magnetic metals and some other magnets set the film's thinning and inner displacements and each slab's far face, which DFT holds as they are. r²SCAN+rVV10 in our DFT code (PAW, 480 eV, dipole correction) relaxed up to 6 Å on each side of the interface, and the same atoms of each slab alone, for up to three pairs of endings. The values are those of the pair with the highest work of separation less the cost of its two cuts, which is the potential's less what the bare slabs gain in DFT. Band edges are those of the unstrained bulk crystals in HSE06, plus any spin–orbit shift from r²SCAN in VASP, lined up by the atoms' potentials in each slab's middle, and followed to the interface along any field there.", "check_against_measurements": {"summary": "The valence offsets were compared with published measurements on 103 pairs, whatever face was measured, and the conduction offsets on 40, many of them derived from measured gaps. They were 0.91 and 0.93 eV off (root mean square). Half of the valence offsets were within 0.38 eV, but 19 missed by over 1 eV, and the worst by 3.9 eV. Sorted afterwards, those with a face that is said to be made neutral by a partly filled plane, or with a warning of a field, did no better than predicting no change, and those with a gap of over 6 eV were about 1.2 eV off. The work and the dipole are unchecked. About a fifth of the library was added after this comparison: most of its magnets, ordered alloys and semimetals, every crystal of over 24 atoms, and those with Pr, Nd or a noble gas.", "properties": {"valence offset": {"bar": "missed, with a mean error in a change of 0.92 eV, against a bar of 0.35 and 1.76 for predicting no change", "least_change_taken_as_resolved": "0.95 eV"}, "conduction offset": {"bar": "missed, with a mean error in a change of 0.70 eV, against a bar of 0.35 and 1.42 for predicting no change", "least_change_taken_as_resolved": "0.95 eV"}}}, "known_limit": "Our DFT code often warns that a k-mesh, which is shifted off Γ, lacks the crystal's symmetry. For 107 bulk crystals with that warning, the HSE06 gaps were within 0.1 eV of VASP's. Its effect on the slabs is untested.", "warnings": ["Nothing tests how far the two crystals would react in time, or whether this interface could be grown. Other faces, endings or oxygen contents can give very different values."], "caution": "Some of these results are doubtful; see the notes after them.", "substrate": {"formula": "Na3Sb", "space_group": "P6_3/mmc", "lattice_lengths_A": [5.298, 5.298, 9.427], "face": "(0001)", "cells_in_the_ending": 1, "outer_planes_before_relaxing": "Na, NaSb at 1.6 Å", "on_the_relaxed_bare_face": "each element's outermost atom lies at a depth of 0.0 Å for Na and 1.4 Å for Sb", "hse06_gap_eV": 0.89, "r2scan_rvv10_gap_without_spin_orbit_coupling_eV": 0.99, "spin_orbit_coupling_included": true, "bare_ionisation_energy_eV": 3.04, "bare_electron_affinity_eV": 2.15}, "film": {"formula": "CdTe", "space_group": "F-43m", "lattice_lengths_A": [6.527, 6.527, 6.527], "face": "(110)", "cells_in_the_ending": 1, "outer_planes_before_relaxing": "CdTe, CdTe at 2.3 Å", "on_the_relaxed_bare_face": "each element's outermost atom lies at a depth of 0.0 Å for Te and 0.8 Å for Cd", "note": "The lattice lengths are the unstrained crystal's, and the bare levels the strained film's.", "hse06_gap_eV": 1.29, "r2scan_rvv10_gap_without_spin_orbit_coupling_eV": 1.17, "spin_orbit_coupling_included": true, "bare_ionisation_energy_eV": 5.45, "bare_electron_affinity_eV": 4.16}, "fit": "4 cells of CdTe(110) on 5 of Na₃Sb(0001), with [1-10] along [1-100], in 121.5 Å² and 180 atoms; the film is strained by +1.5% and −0.6% in the plane and −0.4% along its normal", "values": {"valence_offset_eV": -0.79, "conduction_offset_eV": -0.38, "work_of_separation_J_per_m2": 0.57, "shortest_distance_across_A": 2.67, "interface_dipole_eV": 1.62, "alignment": "staggered (type II), with the lower conduction edge in CdTe and the higher valence edge in Na₃Sb"}, "standard_errors": {}, "definitions": {"valence_offset_eV": "The film's valence edge less the substrate's.", "conduction_offset_eV": "The film's conduction edge less the substrate's.", "work_of_separation_J_per_m2": "The energy to part the interface into two relaxed slabs, with the film still strained.", "shortest_distance_across_A": "The shortest distance between an atom of the substrate and one of the film.", "interface_dipole_eV": "How far joining raises the film's levels against the substrate's, from where a common vacuum level puts them."}, "search": ["the learned potential PET-MAD, with D3's dispersion, relaxed 32 placings, and has a work of separation of 0.64 J/m² for this one", "Na₃Sb ends, before relaxing and in one cell of its face, in Na, NaSb at 1.6 Å", "CdTe ends, before relaxing and in one cell of its face, in CdTe, CdTe at 2.3 Å"], "other_endings": [], "bonding": "shortest distance across 2.67 Å (Cd–Sb, the film's atom first); contacts within 1.17 times their covalent radii and 0.7 Å of both atoms' shortest: Cd–Sb 2.5 per nm² at 2.67–2.82 Å, Te–Na 9.1 per nm² at 2.97–3.42 Å, Cd–Na 4.1 per nm² at 3.32–3.48 Å", "structure": {"cell_A": [[0.0, 9.177, 0.0], [-13.245, -4.588, 0.0], [0.0, 0.0, 57.6]], "symbols": "Na Na Sb Na Na Na Sb Na Na Na Sb Na Na Na Sb Na Na Na Sb Na Na Na Sb Na Na Na Sb Na Na Na Sb Na Na Na Sb Na Na Na Sb Na Na Na Sb Na Na Na Sb Na Na Na Sb Na Na Na Sb Na Na Na Sb Na Na Na Sb Na Na Na Sb Na Na Na Sb Na Na Na Sb Na Na Na Sb Na Na Na Sb Na Na Na Sb Na Na Na Sb Na Na Na Sb Na Na Na Sb Na Cd Te Cd Te Cd Te Cd Te Cd Te Cd Te Cd Te Cd Te Cd Te Cd Te Cd Te Cd Te Cd Te Cd Te Cd Te Cd Te Cd Te Cd Te Cd Te Cd Te Cd Te Cd Te Cd Te Cd Te Cd Te Cd Te Cd Te Cd Te Cd Te Cd Te Cd Te Cd Te Cd Te Cd Te Cd Te Cd Te Cd Te Cd Te Cd Te Cd Te", "substrate_atoms": 100, "positions_from_the_learned_potential_A": [[-10.59, 3.06, 6.6], [-10.59, 0.0, 8.16], [-7.95, 1.53, 8.0], [-10.6, 3.06, 9.67], [-7.95, 1.53, 11.19], [-10.6, -0.0, 12.75], [-10.6, 3.06, 12.75], [-7.95, 1.53, 14.32], [-10.6, 3.06, 15.9], [-10.6, -0.0, 17.47], [-7.95, 1.53, 17.47], [-10.6, 3.06, 19.03], [-7.95, 1.53, 20.61], [-10.6, -0.0, 22.18], [-10.6, 3.06, 22.18], [-7.92, 1.55, 23.77], [-10.69, 3.13, 25.55], [-10.78, 0.16, 27.28], [-8.06, 1.64, 27.02], [-9.37, 4.16, 28.92], [-5.29, 3.06, 6.6], [-5.29, 0.0, 8.16], [-2.65, 1.53, 8.0], [-5.3, 3.06, 9.67], [-2.65, 1.53, 11.19], [-5.3, -0.0, 12.75], [-5.3, 3.06, 12.75], [-2.65, 1.53, 14.32], [-5.3, 3.06, 15.9], [-5.3, -0.0, 17.47], [-2.65, 1.53, 17.47], [-5.3, 3.06, 19.03], [-2.65, 1.53, 20.61], [-5.3, -0.0, 22.18], [-5.3, 3.06, 22.18], [-2.64, 1.5, 23.72], [-5.09, 3.02, 25.56], [-5.33, 0.09, 27.16], [-2.43, 1.35, 26.77], [-3.25, 1.58, 29.65], [-7.94, -1.53, 6.6], [-7.94, 4.59, 8.16], [-5.3, 6.12, 8.0], [-7.95, -1.53, 9.67], [-5.3, 6.12, 11.19], [-7.95, 4.59, 12.75], [-7.95, -1.53, 12.75], [-5.3, 6.12, 14.32], [-7.95, -1.53, 15.9], [-7.95, 4.59, 17.47], [-5.3, 6.12, 17.47], [-7.95, -1.53, 19.03], [-5.3, 6.12, 20.61], [-7.95, 4.59, 22.18], [-7.95, -1.53, 22.18], [-5.32, 6.13, 23.49], [-8.0, -1.36, 25.51], [-7.84, 4.69, 26.23], [-5.24, 6.24, 26.33], [-8.75, -1.42, 29.18], [-13.24, -1.53, 6.6], [-13.24, -4.59, 8.16], [-10.59, -3.06, 8.0], [-13.24, -1.53, 9.67], [-10.6, -3.06, 11.19], [0.0, 0.0, 12.75], [-0.0, 3.06, 12.75], [-10.6, -3.06, 14.32], [-0.0, 3.06, 15.9], [0.0, 0.0, 17.47], [-10.6, -3.06, 17.47], [-0.0, 3.06, 19.03], [-10.6, -3.06, 20.61], [0.0, 0.0, 22.18], [-0.0, 3.06, 22.18], [-10.56, -3.03, 23.71], [-0.03, 2.94, 25.24], [-12.97, 4.37, 27.39], [-10.46, -2.97, 26.73], [-13.19, -1.73, 28.09], [-2.64, 7.65, 6.6], [-2.64, 4.59, 8.16], [-13.24, 1.53, 8.0], [-2.65, 7.65, 9.67], [-0.0, 6.12, 11.19], [-2.65, 4.59, 12.75], [-2.65, 7.65, 12.75], [-0.0, 6.12, 14.32], [-2.65, 7.65, 15.9], [-2.65, 4.59, 17.47], [-0.0, 6.12, 17.47], [-2.65, 7.65, 19.03], [-0.0, 6.12, 20.61], [-2.65, 4.59, 22.18], [-2.65, 7.65, 22.18], [-0.01, 6.09, 23.75], [-2.63, 7.66, 25.3], [-3.02, 4.33, 27.55], [-0.39, 5.93, 26.88], [-2.76, 7.71, 28.37], [-9.8, -0.7, 50.19], [-8.47, 1.59, 51.0], [-0.4, 6.18, 48.6], [-11.98, -0.71, 48.47], [-10.27, -0.72, 46.22], [-8.62, 1.57, 46.22], [-6.96, 1.57, 43.92], [-11.93, -0.72, 43.92], [-10.27, -0.72, 41.62], [-8.62, 1.57, 41.62], [-0.34, 6.16, 39.33], [-11.93, -0.72, 39.33], [-10.27, -0.72, 37.03], [-8.62, 1.57, 37.03], [-0.34, 6.16, 34.73], [-11.93, -0.72, 34.73], [-9.95, -0.78, 32.73], [-8.51, 1.62, 32.32], [-0.15, 6.06, 29.7], [-11.63, -0.65, 30.4], [-3.18, -0.7, 50.19], [-1.85, 1.59, 51.0], [-7.03, 1.59, 48.6], [-5.36, -0.71, 48.47], [-3.65, -0.72, 46.22], [-1.99, 1.57, 46.22], [-0.34, 1.57, 43.92], [-5.3, -0.72, 43.92], [-3.65, -0.72, 41.62], [-1.99, 1.57, 41.62], [-6.96, 1.57, 39.33], [-5.3, -0.72, 39.33], [-3.65, -0.72, 37.03], [-1.99, 1.57, 37.03], [-6.96, 1.57, 34.73], [-5.3, -0.72, 34.73], [-3.61, -0.88, 32.53], [-2.13, 1.62, 32.54], [-7.17, 1.67, 29.71], [-5.37, -0.62, 30.3], [-9.8, 3.88, 50.19], [-8.47, 6.18, 51.0], [-0.4, 1.59, 48.6], [-11.98, 3.88, 48.47], [-10.27, 3.87, 46.22], [-8.62, 6.16, 46.22], [-6.96, 6.16, 43.92], [-11.93, 3.87, 43.92], [-10.27, 3.87, 41.62], [-8.62, 6.16, 41.62], [-0.34, 1.57, 39.33], [-11.93, 3.87, 39.33], [-10.27, 3.87, 37.03], [-8.62, 6.16, 37.03], [-0.34, 1.57, 34.73], [-11.93, 3.87, 34.73], [-10.12, 3.95, 32.59], [-8.39, 6.14, 32.21], [-12.99, -2.93, 31.13], [-11.94, 3.85, 30.35], [-3.18, 3.88, 50.19], [-1.85, 6.18, 51.0], [-7.03, 6.18, 48.6], [-5.36, 3.88, 48.47], [-3.65, 3.87, 46.22], [-1.99, 6.16, 46.22], [-0.34, 6.16, 43.92], [-5.3, 3.87, 43.92], [-3.65, 3.87, 41.62], [-1.99, 6.16, 41.62], [-6.96, 6.16, 39.33], [-5.3, 3.87, 39.33], [-3.65, 3.87, 37.03], [-1.99, 6.16, 37.03], [-6.96, 6.16, 34.73], [-5.3, 3.87, 34.73], [-3.66, 4.09, 32.51], [-1.82, 6.16, 32.19], [-5.68, 6.13, 28.98], [-5.23, 3.74, 30.22]], "relaxed_positions_A": [[-10.59, 3.06, 6.6], [-10.59, 0.0, 8.16], [-7.95, 1.53, 8.0], [-10.6, 3.06, 9.67], [-7.95, 1.53, 11.19], [-10.6, 0.0, 12.75], [-10.6, 3.06, 12.75], [-7.95, 1.53, 14.32], [-10.6, 3.06, 15.9], [-10.6, 0.0, 17.47], [-7.95, 1.53, 17.47], [-10.6, 3.06, 19.03], [-7.95, 1.53, 20.61], [-10.6, 0.0, 22.18], [-10.6, 3.06, 22.18], [-7.92, 1.56, 23.77], [-10.68, 3.17, 25.47], [-10.76, 0.16, 27.31], [-8.06, 1.65, 27.05], [-9.53, 3.96, 28.82], [-5.29, 3.06, 6.6], [-5.29, 0.0, 8.16], [-2.65, 1.53, 8.0], [-5.3, 3.06, 9.67], [-2.65, 1.53, 11.19], [-5.3, 0.0, 12.75], [-5.3, 3.06, 12.75], [-2.65, 1.53, 14.32], [-5.3, 3.06, 15.9], [-5.3, 0.0, 17.47], [-2.65, 1.53, 17.47], [-5.3, 3.06, 19.03], [-2.65, 1.53, 20.61], [-5.3, 0.0, 22.18], [-5.3, 3.06, 22.18], [-2.64, 1.5, 23.72], [-5.09, 3.05, 25.47], [-5.32, 0.13, 27.16], [-2.43, 1.36, 26.81], [-3.28, 1.61, 29.69], [-7.94, -1.53, 6.6], [-7.94, 4.59, 8.16], [-5.3, 6.12, 8.0], [-7.95, -1.53, 9.67], [-5.3, 6.12, 11.19], [-7.95, 4.59, 12.75], [-7.95, -1.53, 12.75], [-5.3, 6.12, 14.32], [-7.95, -1.53, 15.9], [-7.95, 4.59, 17.47], [-5.3, 6.12, 17.47], [-7.95, -1.53, 19.03], [-5.3, 6.12, 20.61], [-7.95, 4.59, 22.18], [-7.95, -1.53, 22.18], [-5.34, 6.13, 23.49], [-8.01, -1.36, 25.52], [-7.8, 4.71, 26.32], [-5.21, 6.28, 26.36], [-8.84, -1.6, 29.27], [-13.24, -1.53, 6.6], [-13.24, -4.59, 8.16], [-10.59, -3.06, 8.0], [-13.24, -1.53, 9.67], [-10.6, -3.06, 11.19], [0.0, 0.0, 12.75], [0.0, 3.06, 12.75], [-10.6, -3.06, 14.32], [0.0, 3.06, 15.9], [0.0, 0.0, 17.47], [-10.6, -3.06, 17.47], [0.0, 3.06, 19.03], [-10.6, -3.06, 20.61], [0.0, 0.0, 22.18], [0.0, 3.06, 22.18], [-10.51, -3.02, 23.71], [-0.0, 2.86, 25.25], [-12.98, 4.38, 27.43], [-10.48, -2.98, 26.75], [-13.2, -1.72, 28.13], [-2.64, 7.65, 6.6], [-2.64, 4.59, 8.16], [-13.24, 1.53, 8.0], [-2.65, 7.65, 9.67], [0.0, 6.12, 11.19], [-2.65, 4.59, 12.75], [-2.65, 7.65, 12.75], [0.0, 6.12, 14.32], [-2.65, 7.65, 15.9], [-2.65, 4.59, 17.47], [0.0, 6.12, 17.47], [-2.65, 7.65, 19.03], [0.0, 6.12, 20.61], [-2.65, 4.59, 22.18], [-2.65, 7.65, 22.18], [-0.03, 6.06, 23.76], [-2.59, 7.68, 25.3], [-3.02, 4.34, 27.51], [-0.37, 5.94, 26.95], [-2.79, 7.71, 28.4], [-9.81, -0.67, 50.28], [-8.48, 1.62, 51.09], [-0.41, 6.21, 48.69], [-11.99, -0.67, 48.56], [-10.28, -0.69, 46.31], [-8.62, 1.6, 46.31], [-6.97, 1.6, 44.02], [-11.94, -0.69, 44.02], [-10.28, -0.69, 41.72], [-8.62, 1.6, 41.72], [-0.35, 6.19, 39.42], [-11.94, -0.69, 39.42], [-10.28, -0.69, 37.12], [-8.62, 1.6, 37.12], [-0.35, 6.19, 34.82], [-11.94, -0.69, 34.82], [-9.96, -0.74, 32.81], [-8.48, 1.63, 32.4], [-0.18, 6.08, 29.76], [-11.65, -0.62, 30.49], [-3.19, -0.67, 50.28], [-1.86, 1.62, 51.09], [-7.03, 1.62, 48.69], [-5.36, -0.67, 48.56], [-3.66, -0.69, 46.31], [-2.0, 1.6, 46.31], [-0.35, 1.6, 44.02], [-5.31, -0.69, 44.02], [-3.66, -0.69, 41.72], [-2.0, 1.6, 41.72], [-6.97, 1.6, 39.42], [-5.31, -0.69, 39.42], [-3.66, -0.69, 37.12], [-2.0, 1.6, 37.12], [-6.97, 1.6, 34.82], [-5.31, -0.69, 34.82], [-3.64, -0.87, 32.58], [-2.14, 1.63, 32.63], [-7.14, 1.64, 29.71], [-5.36, -0.64, 30.35], [-9.81, 3.92, 50.28], [-8.48, 6.21, 51.09], [-0.41, 1.62, 48.69], [-11.99, 3.91, 48.56], [-10.28, 3.9, 46.31], [-8.62, 6.19, 46.31], [-6.97, 6.19, 44.02], [-11.94, 3.9, 44.02], [-10.28, 3.9, 41.72], [-8.62, 6.19, 41.72], [-0.35, 1.6, 39.42], [-11.94, 3.9, 39.42], [-10.28, 3.9, 37.12], [-8.62, 6.19, 37.12], [-0.35, 1.6, 34.82], [-11.94, 3.9, 34.82], [-10.11, 3.93, 32.66], [-8.42, 6.15, 32.35], [-12.99, -2.9, 31.23], [-11.98, 3.86, 30.48], [-3.19, 3.92, 50.28], [-1.86, 6.21, 51.09], [-7.03, 6.21, 48.69], [-5.36, 3.91, 48.56], [-3.66, 3.9, 46.31], [-2.0, 6.19, 46.31], [-0.35, 6.19, 44.02], [-5.31, 3.9, 44.02], [-3.66, 3.9, 41.72], [-2.0, 6.19, 41.72], [-6.97, 6.19, 39.42], [-5.31, 3.9, 39.42], [-3.66, 3.9, 37.12], [-2.0, 6.19, 37.12], [-6.97, 6.19, 34.82], [-5.31, 3.9, 34.82], [-3.68, 4.1, 32.58], [-1.83, 6.18, 32.31], [-5.68, 6.11, 28.99], [-5.28, 3.77, 30.32]], "largest_force_eV_per_A": 0.03}, "notes_on_the_results": {"warnings": ["The joined cell has rearranged, moving an atom of Na in Na₃Sb by 2.8 Å and an atom of Cd in CdTe by 1.8 Å, and another search could end elsewhere."]}, "run_times": ["structure search with the learned potential PET-MAD and D3 (180 atoms): 380 s on 16 vCPUs (AMD EPYC).", "r²SCAN+rVV10 potentials and edges of a bulk crystal in our DFT code, 2 runs (2 to 8 atoms): 4 to 9 s each on 16 vCPUs (AMD EPYC).", "HSE06 band edges of a bulk crystal in our DFT code, 2 runs (2 to 8 atoms): 9 to 10 s each on 16 vCPUs (AMD EPYC).", "r²SCAN+rVV10 relaxation of a slab in our DFT code, 3 runs (80 to 180 atoms): 66 to 702 s each on 16 vCPUs (AMD EPYC, Intel Xeon).", "r²SCAN+rVV10 single point of a slab in our DFT code, 3 runs (80 to 180 atoms): 99 to 460 s each on 16 vCPUs (AMD EPYC)."]}